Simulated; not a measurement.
{"series": "Ru clusters on bare IrO₂(110)", "what_changes": "the number of atoms", "about": "These values are gathered from the members' own records, and the series may have further members that aren't given here. A pair of members is compared in the methods that have both. The methods disagree on it if two put it in opposite orders, each by more than any stated margin, and it's otherwise too close to tell if one is within that margin. Signs are counted likewise. A percentage is null where the mean size is within the margin. Agreement between methods doesn't show that they're right.", "quantities": [{"quantity": "binding of the last atom, against a lone adatom, in eV", "methods_and_checks": ["Slab DFT in our DFT code, on the lowest flat and heaped clusters that a search with learned potentials and DFT found. Each semilocal method relaxed those, and any hybrid's or VASP's values are single points. A positive binding is a gain. One that breaks or much stretches a bond of the slab counts as reacted, and is used only where no other was found, or where most clusters react. A cluster is heaped if an atom sits on top of others, or stands over 1.2 Å above one and clearly further from the slab, so an upright one counts. Any other is called flat, and can be tilted, puckered or even three-dimensional. Either may be a saddle. This method missed our own marks against measurements. In r²SCAN+rVV10, dimers' binding on metals had a median error of 47% (0.09 eV; always guessing the measured median gives 34%), too strong in 6 of 14, with the right sign in 10 of 11 changes over 0.1 eV. Lone atoms' binding, nearly all on metals, had a median error of 26% (0.53 eV; always guessing the measured median gives 15%), too strong in 21 of 26, with the right sign in 48 of 62 changes over 0.1 eV. Whether the flat cluster of six is the lower gave the observed wetting in 50 of 59 pairs, and wrongly said 'wets' in 9 and 'does not wet' in 0, while guessing that metals alone are wetted gets 50. No nitride, silica or passivated face was among these. The search can miss a form's lowest cluster, and the slab, its mesh or a sheet's cell can be too small. A search of twice the effort from another seed, on 25 random pairs whose surface mostly stays intact, ended over 0.1 eV lower for 8 of 129 structures and as much higher for 1 (by at most 1.2 eV, or 11% of that one's binding against free atoms). It found 6 forms that the first hadn't, and missed 3. With a denser mesh (and a metal one layer thicker) or a wider sheet, the binding per atom of 12 clusters of four against free atoms moved by at most 0.09 eV (2%). Heaped less flat moved by at most 0.11 eV (10% of its mean size), but for one case whose new search missed the lowest heap, by 2.0 eV."], "members": [{"member": "2 atoms", "note": "Its own record lists doubts.", "r²SCAN+rVV10": 1.54, "RPBE": 1.82, "PBEsol": 1.84}, {"member": "3 atoms", "note": "Its own record lists doubts.", "r²SCAN+rVV10": 0.8, "RPBE": 0.76, "PBEsol": 1.18}, {"member": "4 atoms", "note": "Its own record lists doubts.", "r²SCAN+rVV10": 2.1, "RPBE": 2.35, "PBEsol": 2.65}, {"member": "5 atoms", "note": "Its own record lists doubts.", "r²SCAN+rVV10": 1.04, "RPBE": 1.6, "PBEsol": 1.62}, {"member": "6 atoms", "note": "Its own record lists doubts.", "r²SCAN+rVV10": 1.17, "RPBE": 2.07, "PBEsol": 2.18}], "agreement": {"margin": 0.05, "all methods": {"on_each_member's_sign": {"agree": 5, "disagree": 0}, "on_each_pair's_order": {"agree": 9, "disagree": 1}}, "RPBE against r²SCAN+rVV10": {"on_each_member's_sign": {"agree": 5, "disagree": 0}, "on_each_pair's_order": {"agree": 9, "disagree": 1}, "mean_difference": 0.39, "mean_absolute_difference_as_percent_of_the_mean_size": 30.5, "mean_absolute_difference_in_changes_between_members_as_percent_of_their_mean_size": 70.6}, "PBEsol against r²SCAN+rVV10": {"on_each_member's_sign": {"agree": 5, "disagree": 0}, "on_each_pair's_order": {"agree": 9, "disagree": 1}, "mean_difference": 0.564, "mean_absolute_difference_as_percent_of_the_mean_size": 42.4, "mean_absolute_difference_in_changes_between_members_as_percent_of_their_mean_size": 52.3}}}, {"quantity": "energy per atom over the bulk metal, in eV", "methods_and_checks": ["Slab DFT in our DFT code, on the lowest flat and heaped clusters that a search with learned potentials and DFT found. Each semilocal method relaxed those, and any hybrid's or VASP's values are single points. A positive binding is a gain. One that breaks or much stretches a bond of the slab counts as reacted, and is used only where no other was found, or where most clusters react. A cluster is heaped if an atom sits on top of others, or stands over 1.2 Å above one and clearly further from the slab, so an upright one counts. Any other is called flat, and can be tilted, puckered or even three-dimensional. Either may be a saddle. This method missed our own marks against measurements. In r²SCAN+rVV10, dimers' binding on metals had a median error of 47% (0.09 eV; always guessing the measured median gives 34%), too strong in 6 of 14, with the right sign in 10 of 11 changes over 0.1 eV. Lone atoms' binding, nearly all on metals, had a median error of 26% (0.53 eV; always guessing the measured median gives 15%), too strong in 21 of 26, with the right sign in 48 of 62 changes over 0.1 eV. Whether the flat cluster of six is the lower gave the observed wetting in 50 of 59 pairs, and wrongly said 'wets' in 9 and 'does not wet' in 0, while guessing that metals alone are wetted gets 50. No nitride, silica or passivated face was among these. The search can miss a form's lowest cluster, and the slab, its mesh or a sheet's cell can be too small. A search of twice the effort from another seed, on 25 random pairs whose surface mostly stays intact, ended over 0.1 eV lower for 8 of 129 structures and as much higher for 1 (by at most 1.2 eV, or 11% of that one's binding against free atoms). It found 6 forms that the first hadn't, and missed 3. With a denser mesh (and a metal one layer thicker) or a wider sheet, the binding per atom of 12 clusters of four against free atoms moved by at most 0.09 eV (2%). Heaped less flat moved by at most 0.11 eV (10% of its mean size), but for one case whose new search missed the lowest heap, by 2.0 eV."], "members": [{"member": "2 atoms", "note": "Its own record lists doubts.", "r²SCAN+rVV10": 1.6, "RPBE": 1.67, "PBEsol": 2.06}, {"member": "3 atoms", "note": "Its own record lists doubts.", "r²SCAN+rVV10": 1.59, "RPBE": 1.72, "PBEsol": 1.98}, {"member": "4 atoms", "note": "Its own record lists doubts.", "r²SCAN+rVV10": 1.26, "RPBE": 1.35, "PBEsol": 1.56}, {"member": "5 atoms", "note": "Its own record lists doubts.", "r²SCAN+rVV10": 1.27, "RPBE": 1.27, "PBEsol": 1.52}, {"member": "6 atoms", "note": "Its own record lists doubts.", "r²SCAN+rVV10": 1.26, "RPBE": 1.15, "PBEsol": 1.4}], "agreement": {"margin": 0.04, "all methods": {"on_each_member's_sign": {"agree": 5, "disagree": 0}, "on_each_pair's_order": {"agree": 6, "disagree": 1, "too_close_to_tell": 3}}, "RPBE against r²SCAN+rVV10": {"on_each_member's_sign": {"agree": 5, "disagree": 0}, "on_each_pair's_order": {"agree": 6, "disagree": 0, "too_close_to_tell": 4}, "mean_difference": 0.036, "mean_absolute_difference_as_percent_of_the_mean_size": 5.7, "mean_absolute_difference_in_changes_between_members_as_percent_of_their_mean_size": 56.4}, "PBEsol against r²SCAN+rVV10": {"on_each_member's_sign": {"agree": 5, "disagree": 0}, "on_each_pair's_order": {"agree": 6, "disagree": 0, "too_close_to_tell": 4}, "mean_difference": 0.308, "mean_absolute_difference_as_percent_of_the_mean_size": 22.1, "mean_absolute_difference_in_changes_between_members_as_percent_of_their_mean_size": 77.2}}}, {"quantity": "heaped less flat, for the whole cluster (positive if flat is lower), in eV", "methods_and_checks": ["Slab DFT in our DFT code, on the lowest flat and heaped clusters that a search with learned potentials and DFT found. Each semilocal method relaxed those, and any hybrid's or VASP's values are single points. A positive binding is a gain. One that breaks or much stretches a bond of the slab counts as reacted, and is used only where no other was found, or where most clusters react. A cluster is heaped if an atom sits on top of others, or stands over 1.2 Å above one and clearly further from the slab, so an upright one counts. Any other is called flat, and can be tilted, puckered or even three-dimensional. Either may be a saddle. This method missed our own marks against measurements. In r²SCAN+rVV10, dimers' binding on metals had a median error of 47% (0.09 eV; always guessing the measured median gives 34%), too strong in 6 of 14, with the right sign in 10 of 11 changes over 0.1 eV. Lone atoms' binding, nearly all on metals, had a median error of 26% (0.53 eV; always guessing the measured median gives 15%), too strong in 21 of 26, with the right sign in 48 of 62 changes over 0.1 eV. Whether the flat cluster of six is the lower gave the observed wetting in 50 of 59 pairs, and wrongly said 'wets' in 9 and 'does not wet' in 0, while guessing that metals alone are wetted gets 50. No nitride, silica or passivated face was among these. The search can miss a form's lowest cluster, and the slab, its mesh or a sheet's cell can be too small. A search of twice the effort from another seed, on 25 random pairs whose surface mostly stays intact, ended over 0.1 eV lower for 8 of 129 structures and as much higher for 1 (by at most 1.2 eV, or 11% of that one's binding against free atoms). It found 6 forms that the first hadn't, and missed 3. With a denser mesh (and a metal one layer thicker) or a wider sheet, the binding per atom of 12 clusters of four against free atoms moved by at most 0.09 eV (2%). Heaped less flat moved by at most 0.11 eV (10% of its mean size), but for one case whose new search missed the lowest heap, by 2.0 eV."], "members": [{"member": "3 atoms", "note": "Its own record lists doubts.", "r²SCAN+rVV10": 1.12, "RPBE": 0.44, "PBEsol": 0.78}, {"member": "4 atoms", "note": "Its own record lists doubts.", "r²SCAN+rVV10": 1.44, "RPBE": 1.13, "PBEsol": 1.47}, {"member": "5 atoms", "note": "Its own record lists doubts.", "r²SCAN+rVV10": -0.38, "RPBE": -0.96, "PBEsol": -0.76}, {"member": "6 atoms", "note": "Its own record lists doubts.", "r²SCAN+rVV10": -0.24, "RPBE": -1.82, "PBEsol": -1.48}], "agreement": {"margin": 0.05, "all methods": {"on_each_member's_sign": {"agree": 4, "disagree": 0}, "on_each_pair's_order": {"agree": 5, "disagree": 1}}, "RPBE against r²SCAN+rVV10": {"on_each_member's_sign": {"agree": 4, "disagree": 0}, "on_each_pair's_order": {"agree": 5, "disagree": 1}, "mean_difference": -0.788, "mean_absolute_difference_as_percent_of_the_mean_size": 99.1, "mean_absolute_difference_in_changes_between_members_as_percent_of_their_mean_size": 57.3}, "PBEsol against r²SCAN+rVV10": {"on_each_member's_sign": {"agree": 4, "disagree": 0}, "on_each_pair's_order": {"agree": 5, "disagree": 1}, "mean_difference": -0.483, "mean_absolute_difference_as_percent_of_the_mean_size": 62.6, "mean_absolute_difference_in_changes_between_members_as_percent_of_their_mean_size": 56.5}}}]}